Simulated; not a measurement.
{"material": "Cmce Ga(001) on I4/m Ga₂Te₅(101)", "family": "metals on semiconductors and insulators", "design": {"substrate": "Ga2Te5", "film": "Ga", "fit": 1}, "method": "One abrupt interface between two stoichiometric slabs in vacuum, at 0 K, with the film strained to the substrate. Indices are on the axes of each space group's standard setting. Each crystal was relaxed beforehand in r²SCAN+rVV10 in VASP. The learned potential PET-MAD ranked its faces and endings, and with D3 chose the arrangement, and but for magnetic metals and some other magnets set the film's thinning and inner displacements and each slab's far face, which DFT holds as they are. r²SCAN+rVV10 in our DFT code (PAW, 480 eV, dipole correction) relaxed up to 6 Å on each side of the interface, and the same atoms of each slab alone, for up to three pairs of endings. The values are those of the pair with the highest work of separation less the cost of its two cuts, which is the potential's less what the bare slabs gain in DFT. Band edges are those of the unstrained bulk crystals in HSE06, plus any spin–orbit shift from r²SCAN in VASP, lined up by the atoms' potentials in each slab's middle, and followed to the interface along any field there.", "check_against_measurements": {"summary": "The barriers were compared with published measurements on 249 pairs, whatever face was measured and with a pair's two barriers related by its measured gap, and were 0.45 eV off for electrons and 0.53 for holes (root mean square), with the largest misses on wide gaps. Their differences between two substrates under one metal beat predicting none, though for electrons only narrowly without the gaps of over 5 eV, but those between two metals on one substrate didn't: they were 0.44 eV off against 0.38, though 70% of those measured at 0.2 eV or more had the right sign. The works were compared with those of 62 pairs, mostly from liquid drops on ceramics or glass and then raised by 28% (the median by which the solid metals' calculated surface energies exceed their liquids' measured surface tensions), and were 0.76 J/m² too high on average, most of all on nitrides, SiC and diamond, and their differences were worse than predicting none (1.04 against 0.54 J/m²). The dipole is unchecked. Where two metals' barriers were calculated to differ by 0.65 eV or more, the measured difference was typically a third of that, so a ranking of metals is the calculation's, and may not hold in real contacts. The 25 electron barriers that were calculated at 0.6 eV or less, with 1.5 eV or more for holes, were 0.5 eV too low on average. About a fifth of the library was added after this comparison: most of its magnets, ordered alloys and semimetals, every crystal of over 24 atoms, and those with Pr, Nd or a noble gas. Eleven electron barriers with those metals, seven of them Cr's, were then 0.77 eV off, or 0.43 without Cr on BN, which was 2.2 eV too low. Three more were stopped unfinished.", "properties": {"electron barrier": {"bar": "missed, with an error in a change of substrate of 0.63 eV, against a bar of 0.40 and 1.31 for predicting no change", "least_change_taken_as_resolved": "0.65 eV"}, "hole barrier": {"bar": "missed, with an error in a change of substrate of 0.80 eV, against a bar of 0.40 and 1.71 for predicting no change", "least_change_taken_as_resolved": "0.8 eV"}}, "failed": {"a barrier's change between two metals on one substrate": "an error of 0.44 eV, against a bar of 0.40 and 0.38 for predicting no change", "work of separation": "an error in a change of 1.04 J/m², against a bar of 0.45 and 0.54 for predicting no change"}}, "known_limit": "Against measurements of liquid metals on crystals with a gap, this method's works of separation did worse than predicting no change. They are those of ideal, clean faces, and can be many times the measured ones, above all on diamond, SiC and nitrides.", "warnings": ["Nothing tests how far the two crystals would react in time, or whether this interface could be grown. Other faces, endings or oxygen contents can give very different values."], "substrate": {"formula": "Ga2Te5", "space_group": "I4/m", "lattice_lengths_A": [8.016, 8.016, 6.861], "face": "(101)", "cells_in_the_ending": 1, "outer_planes_before_relaxing": "Te, Ga at 0.4 Å, Te at 0.8 Å, Te at 1.7 Å", "on_the_relaxed_bare_face": "each element's outermost atom lies at a depth of 0.0 Å for Te and 1.4 Å for Ga", "hse06_gap_eV": 1.5, "r2scan_rvv10_gap_without_spin_orbit_coupling_eV": 1.18, "spin_orbit_coupling_included": true, "bare_ionisation_energy_eV": 5.44, "bare_electron_affinity_eV": 3.95}, "film": {"formula": "Ga", "space_group": "Cmce", "lattice_lengths_A": [4.465, 7.564, 4.483], "face": "(001)", "cells_in_the_ending": 1, "outer_planes_before_relaxing": "Ga, Ga at 0.8 Å, Ga at 2.2 Å, Ga at 3.0 Å", "note": "The lattice lengths are the unstrained crystal's, and the bare levels the strained film's.", "bare_work_function_eV": 4.32}, "fit": "7 cells of Ga(001) on 3 of Ga₂Te₅(101), with [3-10] along [010], in 126.9 Å² and 189 atoms; the film is strained by +4.8% and +2.4% in the plane and −2.5% along its normal", "values": {"electron_barrier_eV": 0.6, "hole_barrier_eV": 0.9, "work_of_separation_J_per_m2": 0.67, "shortest_distance_across_A": 2.45, "interface_dipole_eV": -0.23}, "standard_errors": {}, "definitions": {"electron_barrier_eV": "The substrate's conduction edge less the Fermi level.", "hole_barrier_eV": "The Fermi level less the substrate's valence edge.", "work_of_separation_J_per_m2": "The energy to part the interface into two relaxed slabs, with the film still strained.", "shortest_distance_across_A": "The shortest distance between an atom of the substrate and one of the film.", "interface_dipole_eV": "How far joining raises the film's levels against the substrate's, from where a common vacuum level puts them."}, "search": ["the learned potential PET-MAD, with D3's dispersion, relaxed 32 placings, and has a work of separation of 0.70 J/m² for this one", "Ga₂Te₅ ends, before relaxing and in one cell of its face, in Te, Ga at 0.4 Å, Te at 0.8 Å, Te at 1.7 Å", "Ga ends, before relaxing and in one cell of its face, in Ga, Ga at 0.8 Å, Ga at 2.2 Å, Ga at 3.0 Å"], "other_endings": [], "bonding": "shortest distance across 2.45 Å (Ga–Ga, the film's atom first); contacts within 1.17 times their covalent radii and 0.7 Å of both atoms' shortest: Ga–Ga 3.2 per nm² at 2.45–2.74 Å, Ga–Te 5.5 per nm² at 2.74–3.03 Å", "structure": {"cell_A": [[-4.849, 6.383, 0.0], [-10.178, -12.766, 0.0], [0.0, 0.0, 51.2]], "symbols": "Te Ga Te Te Te Ga Te Te Ga Te Te Te Ga Te Te Ga Te Te Te Ga Te Te Ga Te Te Te Ga Te Te Ga Te Te Te Ga Te Te Ga Te Te Te Ga Te Te Ga Te Te Te Ga Te Te Ga Te Te Te Ga Te Te Ga Te Te Te Ga Te Te Ga Te Te Te Ga Te Te Ga Te Te Te Ga Te Te Ga Te Te Te Ga Te Te Ga Te Te Te Ga Te Te Ga Te Te Te Ga Te Te Ga Te Te Te Ga Te Ga Ga Ga Ga Ga Ga Ga Ga Ga Ga Ga Ga Ga Ga Ga Ga Ga Ga Ga Ga Ga Ga Ga Ga Ga Ga Ga Ga Ga Ga Ga Ga Ga Ga Ga Ga Ga Ga Ga Ga Ga Ga Ga Ga Ga Ga Ga Ga Ga Ga Ga Ga Ga Ga Ga Ga Ga Ga Ga Ga Ga Ga Ga Ga Ga Ga Ga Ga Ga Ga Ga Ga Ga Ga Ga Ga Ga Ga Ga Ga Ga Ga Ga Ga", "substrate_atoms": 105, "positions_from_the_learned_potential_A": [[-4.95, -1.9, 6.76], [-6.09, -3.63, 8.2], [-6.7, 1.8, 7.75], [-2.77, -1.82, 8.56], [-5.07, -5.43, 9.79], [-7.69, -5.76, 10.01], [-6.72, -1.83, 10.43], [-6.87, 1.68, 12.26], [-1.06, -0.8, 12.67], [-3.67, -1.07, 13.01], [-6.15, -4.67, 13.98], [-6.85, -1.88, 14.94], [-2.83, -2.15, 15.28], [-8.5, 1.75, 15.69], [-3.79, -1.02, 17.47], [-4.61, -3.5, 17.88], [-7.22, -3.77, 18.22], [-1.3, -0.98, 19.19], [-3.77, -4.58, 20.15], [-6.39, -4.85, 20.49], [-5.42, -0.95, 20.91], [-7.35, -3.72, 22.68], [-8.16, -6.2, 23.1], [-2.37, -0.09, 23.43], [-4.85, -3.68, 24.4], [-5.55, -0.9, 25.37], [-1.54, -1.17, 25.7], [-7.2, 2.73, 26.12], [-2.62, -0.02, 27.85], [-3.41, -2.5, 28.25], [-6.01, -2.86, 28.59], [-8.49, -6.53, 29.58], [-7.41, 2.77, 30.56], [-5.2, -3.55, 31.05], [-6.18, -6.07, 31.57], [-13.35, -8.28, 6.76], [-4.32, 2.76, 8.2], [-10.26, -10.97, 7.75], [-11.17, -8.2, 8.56], [-3.3, 0.95, 9.79], [-5.91, 0.62, 10.01], [-4.94, 4.56, 10.43], [-10.42, -11.08, 12.26], [-9.46, -7.19, 12.67], [-12.07, -7.46, 13.01], [-4.37, 1.71, 13.98], [-5.07, 4.5, 14.94], [-11.23, -8.54, 15.28], [-1.87, 1.75, 15.69], [-12.2, -7.4, 17.47], [-2.83, 2.88, 17.88], [-5.44, 2.61, 18.22], [-9.7, -7.37, 19.19], [-2.0, 1.8, 20.15], [-4.61, 1.53, 20.49], [-13.83, -7.34, 20.91], [-5.57, 2.67, 22.68], [-6.39, 0.18, 23.1], [-10.77, -6.47, 23.43], [-3.07, 2.7, 24.4], [-13.95, -7.28, 25.37], [-9.94, -7.55, 25.7], [-10.75, -10.03, 26.12], [-10.92, -6.39, 27.83], [-11.76, -8.87, 28.25], [-4.17, 3.56, 28.7], [-6.77, -0.06, 29.48], [-10.84, -10.03, 30.49], [-3.23, 3.1, 31.19], [-4.23, 0.72, 31.83], [-6.73, -8.28, 6.76], [-12.72, -3.63, 8.2], [-8.48, -4.59, 7.75], [-9.39, -1.82, 8.56], [-11.7, -5.43, 9.79], [-14.31, -5.76, 10.01], [-8.49, -8.21, 10.43], [-8.64, -4.7, 12.26], [-7.68, -0.8, 12.67], [-10.29, -1.07, 13.01], [-12.77, -4.67, 13.98], [-8.62, -8.26, 14.94], [-9.46, -2.15, 15.28], [-10.27, -4.64, 15.69], [-10.42, -1.02, 17.47], [-11.23, -3.5, 17.88], [-9.0, -10.16, 18.22], [-7.92, -0.98, 19.19], [-10.4, -4.58, 20.15], [-13.01, -4.85, 20.49], [-7.2, -7.34, 20.91], [-9.12, -10.1, 22.68], [-14.79, -6.2, 23.1], [-9.0, -0.09, 23.43], [-11.47, -3.68, 24.4], [-7.33, -7.28, 25.37], [-8.16, -1.17, 25.7], [-8.98, -3.65, 26.12], [-9.15, -0.04, 27.94], [-9.98, -2.57, 28.35], [-7.76, -9.16, 28.75], [-4.87, 6.34, 29.46], [-9.25, -3.55, 30.72], [-11.96, -3.82, 31.25], [-12.43, -6.41, 30.9], [-11.01, -4.95, 44.38], [-12.13, -7.27, 44.44], [-11.06, -3.03, 42.46], [-13.04, -8.06, 41.97], [-11.55, -4.6, 40.37], [-12.52, -6.82, 39.69], [-11.02, -3.17, 38.24], [-13.06, -8.22, 37.53], [-11.62, -4.5, 35.99], [-12.45, -6.84, 35.35], [-11.44, -3.09, 33.72], [-13.28, -7.88, 33.05], [-7.41, -2.21, 44.38], [-8.53, -4.53, 44.44], [-7.46, -0.3, 42.46], [-9.44, -5.33, 41.97], [-7.95, -1.86, 40.37], [-8.91, -4.08, 39.69], [-7.42, -0.44, 38.24], [-9.48, -5.5, 37.52], [-7.97, -1.8, 36.07], [-8.69, -4.12, 35.41], [-7.51, -0.66, 33.7], [-10.16, -5.36, 33.74], [-3.8, 0.52, 44.38], [-4.93, -1.8, 44.44], [-3.86, 2.44, 42.46], [-5.84, -2.59, 41.97], [-4.35, 0.87, 40.37], [-5.31, -1.35, 39.69], [-3.82, 2.3, 38.24], [-5.84, -2.76, 37.54], [-4.28, 0.85, 36.07], [-5.38, -1.3, 35.38], [-3.81, 2.49, 34.02], [-5.89, -2.62, 33.2], [-10.38, -9.51, 44.38], [-1.33, 0.94, 44.44], [-10.43, -7.59, 42.46], [-2.24, 0.14, 41.97], [-10.92, -9.16, 40.37], [-1.71, 1.39, 39.69], [-10.4, -7.73, 38.24], [-2.2, -0.04, 37.55], [-10.9, -9.1, 36.04], [-1.7, 1.44, 35.32], [-10.58, -7.82, 33.68], [-2.03, -0.44, 33.13], [-6.78, -6.77, 44.38], [-7.9, -9.09, 44.44], [-6.83, -4.85, 42.46], [-8.81, -9.89, 41.97], [-7.32, -6.42, 40.37], [-8.29, -8.64, 39.69], [-6.8, -4.99, 38.24], [-8.84, -10.06, 37.54], [-7.21, -6.41, 36.02], [-8.35, -8.53, 35.38], [-6.55, -4.88, 34.02], [-9.24, -9.86, 32.99], [-8.03, 2.35, 44.38], [-9.15, 0.03, 44.44], [-3.23, -2.12, 42.46], [-10.06, -0.77, 41.97], [-3.72, -3.69, 40.37], [-9.54, 0.48, 39.69], [-3.2, -2.26, 38.24], [-10.08, -0.94, 37.57], [-3.7, -3.7, 36.12], [-9.37, 0.42, 35.35], [-3.33, -2.43, 33.88], [-9.6, -1.66, 32.81], [-4.43, 5.08, 44.38], [-5.55, 2.76, 44.44], [-9.81, -12.15, 42.46], [-6.46, 1.97, 41.97], [-4.97, 5.43, 40.37], [-5.94, 3.21, 39.69], [-14.62, -5.91, 38.24], [-6.41, 1.78, 37.52], [-4.94, 5.59, 35.96], [-5.97, 3.32, 35.38], [-9.94, -12.22, 33.65], [-6.63, 1.66, 33.38]], "relaxed_positions_A": [[-4.95, -1.9, 6.76], [-6.09, -3.63, 8.2], [-6.7, 1.8, 7.75], [-2.77, -1.82, 8.56], [-5.07, -5.43, 9.79], [-7.69, -5.76, 10.01], [-6.72, -1.83, 10.43], [-6.87, 1.68, 12.26], [-1.06, -0.8, 12.67], [-3.67, -1.07, 13.01], [-6.15, -4.67, 13.98], [-6.85, -1.88, 14.94], [-2.83, -2.15, 15.28], [-8.5, 1.75, 15.69], [-3.79, -1.02, 17.47], [-4.61, -3.5, 17.88], [-7.22, -3.77, 18.22], [-1.3, -0.98, 19.19], [-3.77, -4.58, 20.15], [-6.39, -4.85, 20.49], [-5.42, -0.95, 20.91], [-7.35, -3.72, 22.68], [-8.16, -6.2, 23.1], [-2.37, -0.09, 23.43], [-4.85, -3.68, 24.4], [-5.55, -0.9, 25.37], [-1.54, -1.17, 25.7], [-7.2, 2.73, 26.12], [-2.61, -0.02, 27.84], [-3.41, -2.49, 28.25], [-6.01, -2.85, 28.56], [-8.5, -6.53, 29.57], [-7.4, 2.77, 30.51], [-5.19, -3.55, 31.01], [-6.19, -6.06, 31.61], [-13.35, -8.28, 6.76], [-4.32, 2.76, 8.2], [-10.26, -10.97, 7.75], [-11.17, -8.2, 8.56], [-3.3, 0.95, 9.79], [-5.91, 0.62, 10.01], [-4.94, 4.56, 10.43], [-10.42, -11.08, 12.26], [-9.46, -7.19, 12.67], [-12.07, -7.46, 13.01], [-4.37, 1.71, 13.98], [-5.07, 4.5, 14.94], [-11.23, -8.54, 15.28], [-1.87, 1.75, 15.69], [-12.2, -7.4, 17.47], [-2.83, 2.88, 17.88], [-5.44, 2.61, 18.22], [-9.7, -7.37, 19.19], [-2.0, 1.8, 20.15], [-4.61, 1.53, 20.49], [-13.83, -7.34, 20.91], [-5.57, 2.67, 22.68], [-6.39, 0.18, 23.1], [-10.77, -6.47, 23.43], [-3.07, 2.7, 24.4], [-13.95, -7.28, 25.37], [-9.94, -7.55, 25.7], [-10.75, -10.03, 26.12], [-10.93, -6.41, 27.85], [-11.78, -8.89, 28.25], [-4.18, 3.54, 28.56], [-6.8, -0.06, 29.5], [-10.86, -10.05, 30.45], [-3.31, 3.12, 31.07], [-4.2, 0.77, 31.95], [-6.73, -8.28, 6.76], [-12.72, -3.63, 8.2], [-8.48, -4.59, 7.75], [-9.39, -1.82, 8.56], [-11.7, -5.43, 9.79], [-14.31, -5.76, 10.01], [-8.49, -8.21, 10.43], [-8.64, -4.7, 12.26], [-7.68, -0.8, 12.67], [-10.29, -1.07, 13.01], [-12.77, -4.67, 13.98], [-8.62, -8.26, 14.94], [-9.46, -2.15, 15.28], [-10.27, -4.64, 15.69], [-10.42, -1.02, 17.47], [-11.23, -3.5, 17.88], [-9.0, -10.16, 18.22], [-7.92, -0.98, 19.19], [-10.4, -4.58, 20.15], [-13.01, -4.85, 20.49], [-7.2, -7.34, 20.91], [-9.12, -10.1, 22.68], [-14.79, -6.2, 23.1], [-9.0, -0.09, 23.43], [-11.47, -3.68, 24.4], [-7.33, -7.28, 25.37], [-8.16, -1.17, 25.7], [-8.98, -3.65, 26.12], [-9.13, -0.04, 27.95], [-9.97, -2.57, 28.38], [-7.75, -9.15, 28.72], [-4.86, 6.36, 29.46], [-9.25, -3.54, 30.72], [-11.99, -3.77, 31.28], [-12.46, -6.36, 30.96], [-11.0, -4.95, 44.46], [-12.13, -7.27, 44.51], [-11.05, -3.04, 42.53], [-13.04, -8.07, 42.04], [-11.55, -4.6, 40.44], [-12.51, -6.82, 39.76], [-11.02, -3.18, 38.31], [-13.02, -8.26, 37.54], [-11.56, -4.53, 36.1], [-12.53, -6.8, 35.32], [-11.44, -3.08, 33.78], [-13.34, -8.03, 33.0], [-7.4, -2.22, 44.46], [-8.52, -4.54, 44.51], [-7.45, -0.3, 42.53], [-9.43, -5.33, 42.04], [-7.94, -1.87, 40.44], [-8.91, -4.09, 39.76], [-7.42, -0.44, 38.31], [-9.47, -5.52, 37.56], [-7.93, -1.84, 36.16], [-8.69, -4.12, 35.42], [-7.45, -0.72, 33.8], [-10.28, -5.4, 33.8], [-3.8, 0.52, 44.46], [-4.92, -1.8, 44.51], [-3.85, 2.43, 42.53], [-5.83, -2.6, 42.04], [-4.34, 0.87, 40.44], [-5.31, -1.35, 39.76], [-3.82, 2.29, 38.31], [-5.83, -2.8, 37.57], [-4.27, 0.82, 36.17], [-5.31, -1.34, 35.42], [-3.88, 2.48, 34.16], [-5.81, -2.66, 33.21], [-10.38, -9.51, 44.46], [-1.32, 0.93, 44.51], [-10.43, -7.6, 42.53], [-2.23, 0.14, 42.04], [-10.92, -9.16, 40.44], [-1.71, 1.38, 39.76], [-10.39, -7.74, 38.31], [-2.2, -0.06, 37.62], [-10.88, -9.12, 36.12], [-1.71, 1.44, 35.4], [-10.67, -7.88, 33.73], [-2.02, -0.42, 33.28], [-6.78, -6.78, 44.46], [-7.9, -9.1, 44.51], [-6.83, -4.86, 42.53], [-8.81, -9.89, 42.04], [-7.32, -6.43, 40.44], [-8.29, -8.65, 39.76], [-6.79, -5.0, 38.31], [-8.83, -10.08, 37.58], [-7.21, -6.4, 36.07], [-8.4, -8.51, 35.4], [-6.53, -4.89, 34.07], [-9.24, -9.86, 33.02], [-8.03, 2.34, 44.46], [-9.15, 0.02, 44.51], [-3.23, -2.12, 42.53], [-10.06, -0.77, 42.04], [-3.72, -3.69, 40.44], [-9.53, 0.47, 39.76], [-3.19, -2.26, 38.31], [-10.09, -0.95, 37.59], [-3.67, -3.69, 36.21], [-9.33, 0.44, 35.38], [-3.29, -2.49, 33.9], [-9.59, -1.63, 32.86], [-4.42, 5.08, 44.46], [-5.55, 2.76, 44.51], [-9.81, -12.16, 42.53], [-6.46, 1.96, 42.04], [-4.97, 5.43, 40.44], [-5.93, 3.21, 39.76], [-14.62, -5.91, 38.31], [-6.41, 1.75, 37.59], [-4.91, 5.6, 36.08], [-6.0, 3.37, 35.46], [-9.88, -12.25, 33.7], [-6.71, 1.65, 33.48]], "largest_force_eV_per_A": 0.016}, "run_times": ["structure search with the learned potential PET-MAD and D3 (189 atoms): 487 s on 16 vCPUs (AMD EPYC).", "r²SCAN+rVV10 potentials and edges of a bulk crystal in our DFT code (7 atoms): 7 s on 16 vCPUs (Intel Xeon).", "HSE06 band edges of a bulk crystal in our DFT code (7 atoms): 8 s on 16 vCPUs (AMD EPYC).", "r²SCAN+rVV10 relaxation of a slab in our DFT code, 3 runs (84 to 189 atoms): 166 to 1,192 s each on 16 vCPUs (Intel Xeon).", "r²SCAN+rVV10 single point of a slab in our DFT code (189 atoms): 405 s on 60 vCPUs (Intel Xeon).", "r²SCAN+rVV10 single point of a slab in our DFT code, 2 runs (84 to 105 atoms): 108 to 206 s each on 16 vCPUs (Intel Xeon)."]}